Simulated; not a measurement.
{"material": "P4/nmm LaCuOSe(100) on I-42m Cu₂HgSiTe₄(110)", "family": "junctions of semiconductors and insulators", "design": {"substrate": "Cu2HgSiTe4", "film": "LaCuOSe", "fit": 1}, "method": "One abrupt interface between two stoichiometric slabs in vacuum, at 0 K, with the film strained to the substrate. Indices are on the axes of each space group's standard setting. Each crystal was relaxed beforehand in r²SCAN+rVV10 in VASP. The learned potential PET-MAD ranked its faces and endings, and with D3 chose the arrangement, and but for magnetic metals and some other magnets set the film's thinning and inner displacements and each slab's far face, which DFT holds as they are. r²SCAN+rVV10 in our DFT code (PAW, 480 eV, dipole correction) relaxed up to 6 Å on each side of the interface, and the same atoms of each slab alone, for up to three pairs of endings. The values are those of the pair with the highest work of separation less the cost of its two cuts, which is the potential's less what the bare slabs gain in DFT. Band edges are those of the unstrained bulk crystals in HSE06, plus any spin–orbit shift from r²SCAN in VASP, lined up by the atoms' potentials in each slab's middle, and followed to the interface along any field there.", "check_against_measurements": {"summary": "The valence offsets were compared with published measurements on 103 pairs, whatever face was measured, and the conduction offsets on 40, many of them derived from measured gaps. They were 0.91 and 0.93 eV off (root mean square). Half of the valence offsets were within 0.38 eV, but 19 missed by over 1 eV, and the worst by 3.9 eV. Sorted afterwards, those with a face that is said to be made neutral by a partly filled plane, or with a warning of a field, did no better than predicting no change, and those with a gap of over 6 eV were about 1.2 eV off. The work and the dipole are unchecked. About a fifth of the library was added after this comparison: most of its magnets, ordered alloys and semimetals, every crystal of over 24 atoms, and those with Pr, Nd or a noble gas.", "properties": {"valence offset": {"bar": "missed, with a mean error in a change of 0.92 eV, against a bar of 0.35 and 1.76 for predicting no change", "least_change_taken_as_resolved": "0.95 eV"}, "conduction offset": {"bar": "missed, with a mean error in a change of 0.70 eV, against a bar of 0.35 and 1.42 for predicting no change", "least_change_taken_as_resolved": "0.95 eV"}}}, "known_limit": "Our DFT code often warns that a k-mesh, which is shifted off Γ, lacks the crystal's symmetry. For 107 bulk crystals with that warning, the HSE06 gaps were within 0.1 eV of VASP's. Its effect on the slabs is untested.", "warnings": ["Spin–orbit coupling may close or invert Cu₂HgSiTe₄'s gap, which these edges don't allow for, so they may be out by a few tenths of an eV.", "Nothing tests how far the two crystals would react in time, or whether this interface could be grown. Other faces, endings or oxygen contents can give very different values."], "caution": "Some of these results are doubtful; see the notes after them.", "substrate": {"formula": "Cu2HgSiTe4", "space_group": "I-42m", "lattice_lengths_A": [6.121, 6.121, 11.793], "face": "(110)", "cells_in_the_ending": 1, "outer_planes_before_relaxing": "CuTe, HgSiTe₂ at 2.2 Å (the cut goes through a plane of Cu₂Te₂, and leaves it partly filled, with CuTe)", "on_the_relaxed_bare_face": "each element's outermost atom lies at a depth of 0.0 Å for Te, 0.9 Å for Cu, 2.2 Å for Si and 2.8 Å for Hg", "hse06_gap_eV": 0.69, "r2scan_rvv10_gap_without_spin_orbit_coupling_eV": 0.3, "spin_orbit_coupling_included": true, "bare_ionisation_energy_eV": 5.22, "bare_electron_affinity_eV": 4.52}, "film": {"formula": "LaCuOSe", "space_group": "P4/nmm", "lattice_lengths_A": [4.043, 4.043, 8.748], "face": "(100)", "cells_in_the_ending": 1, "outer_planes_before_relaxing": "LaCuOSe, LaCuOSe at 2.0 Å", "on_the_relaxed_bare_face": "each element's outermost atom lies at a depth of 0.0 Å for Se, 0.0 Å for O, 0.2 Å for La and 0.7 Å for Cu", "note": "The lattice lengths are the unstrained crystal's, and the bare levels the strained film's.", "hse06_gap_eV": 2.62, "r2scan_rvv10_gap_without_spin_orbit_coupling_eV": 1.82, "spin_orbit_coupling_included": true, "bare_ionisation_energy_eV": 4.34, "bare_electron_affinity_eV": 1.72}, "fit": "3 cells of LaCuOSe(100) on 2 of Cu₂HgSiTe₄(110), with [001] along [1-10], in 102.1 Å² and 204 atoms; the film is strained by −1.0% and −2.8% in the plane and +1.4% along its normal", "values": {"valence_offset_eV": -0.38, "conduction_offset_eV": 1.55, "work_of_separation_J_per_m2": 0.69, "shortest_distance_across_A": 2.3, "interface_dipole_eV": -1.25, "alignment": "straddling (type I), with the lower conduction edge in Cu₂HgSiTe₄ and the higher valence edge in Cu₂HgSiTe₄"}, "standard_errors": {}, "definitions": {"valence_offset_eV": "The film's valence edge less the substrate's.", "conduction_offset_eV": "The film's conduction edge less the substrate's.", "work_of_separation_J_per_m2": "The energy to part the interface into two relaxed slabs, with the film still strained.", "shortest_distance_across_A": "The shortest distance between an atom of the substrate and one of the film.", "interface_dipole_eV": "How far joining raises the film's levels against the substrate's, from where a common vacuum level puts them."}, "search": ["the learned potential PET-MAD, with D3's dispersion, relaxed 32 placings, and has a work of separation of 0.74 J/m² for this one", "Cu₂HgSiTe₄ ends, before relaxing and in one cell of its face, in CuTe, HgSiTe₂ at 2.2 Å (the cut goes through a plane of Cu₂Te₂, and leaves it partly filled, with CuTe)", "LaCuOSe ends, before relaxing and in one cell of its face, in LaCuOSe, LaCuOSe at 2.0 Å"], "other_endings": [], "bonding": "shortest distance across 2.30 Å (Se–Cu, the film's atom first); contacts within 1.17 times their covalent radii and 0.7 Å of both atoms' shortest: Se–Cu 2.9 per nm² at 2.30–2.58 Å, Cu–Cu 2.9 per nm² at 2.40–2.95 Å, Cu–Te 1.0 per nm² at 2.65 Å, Se–Hg 1.0 per nm² at 2.94 Å, La–Te 3.9 per nm² at 3.22–3.90 Å", "structure": {"cell_A": [[5.123, 6.979, 0.0], [-9.507, 6.979, 0.0], [0.0, 0.0, 57.6]], "symbols": "Cu Te Hg Si Te Te Te Cu Cu Te Hg Si Te Te Te Cu Cu Te Hg Si Te Te Te Cu Cu Te Hg Si Te Te Te Cu Cu Te Hg Si Te Te Te Cu Cu Te Hg Si Te Te Te Cu Cu Te Hg Si Te Te Te Cu Cu Te Hg Si Te Te Te Cu Cu Te Hg Si Te Te Te Cu Cu Te Hg Si Te Te Te Cu Cu Te Hg Si Te Te Te Cu Cu Te Hg Si Te Te Te Cu La Cu O Se La Cu O Se La Cu O Se La Cu O Se La Cu O Se La Cu O Se La Cu O Se La Cu O Se La Cu O Se La Cu O Se La Cu O Se La Cu O Se La Cu O Se La Cu O Se La Cu O Se La Cu O Se La Cu O Se La Cu O Se La Cu O Se La Cu O Se La Cu O Se La Cu O Se La Cu O Se La Cu O Se La Cu O Se La Cu O Se La Cu O Se", "substrate_atoms": 96, "positions_from_the_learned_potential_A": [[-5.23, 7.48, 7.49], [-3.03, 7.94, 6.64], [-6.41, 10.48, 9.42], [5.09, 7.0, 8.76], [-7.08, 7.72, 9.06], [-4.01, 11.46, 8.6], [-3.42, 7.92, 10.84], [-1.23, 3.53, 10.93], [-5.76, 6.95, 11.12], [1.23, 4.42, 11.28], [0.0, 0.0, 13.23], [-6.95, 10.47, 13.23], [-4.48, 11.12, 13.23], [-6.83, 7.92, 13.23], [1.27, 4.43, 15.21], [-5.85, 6.98, 15.39], [-1.1, 3.49, 15.39], [-3.48, 7.92, 15.57], [-6.95, 10.47, 17.55], [0.0, 0.0, 17.55], [-7.05, 7.63, 17.55], [-4.27, 11.41, 17.55], [-3.48, 7.92, 19.54], [-1.1, 3.49, 19.72], [1.47, 6.98, 19.72], [1.27, 4.43, 19.9], [0.0, 0.0, 21.88], [-6.95, 10.47, 21.88], [-4.48, 11.12, 21.88], [-6.83, 7.92, 21.88], [1.27, 4.43, 23.87], [-5.85, 6.98, 24.05], [-1.1, 3.49, 24.05], [-3.48, 7.92, 24.23], [-6.95, 10.47, 26.21], [0.0, 0.0, 26.21], [-7.05, 7.63, 26.21], [-4.27, 11.41, 26.21], [-3.48, 7.96, 28.19], [-1.06, 3.48, 28.37], [-5.82, 6.96, 28.36], [1.31, 4.42, 28.5], [-4.43, 13.84, 30.54], [2.5, 3.49, 30.54], [-4.53, 11.03, 30.78], [-6.89, 7.92, 30.45], [1.23, 4.7, 32.27], [-1.03, 3.65, 32.74], [2.08, 7.48, 7.49], [-0.83, 0.96, 6.64], [-4.22, 3.5, 9.42], [-2.22, 7.0, 8.76], [0.24, 7.72, 9.06], [-1.82, 4.48, 8.6], [-1.23, 0.94, 10.84], [-3.42, 10.51, 10.93], [1.55, 6.95, 11.12], [-0.97, 11.4, 11.28], [-2.19, 6.98, 13.23], [0.37, 10.47, 13.23], [-2.29, 4.14, 13.23], [0.48, 7.92, 13.23], [-6.04, 4.43, 15.21], [1.47, 6.98, 15.39], [-3.29, 10.47, 15.39], [3.83, 7.92, 15.57], [0.37, 10.47, 17.55], [-2.19, 6.98, 17.55], [0.27, 7.63, 17.55], [-2.08, 4.43, 17.55], [3.83, 7.92, 19.54], [-3.29, 10.47, 19.72], [-5.85, 6.98, 19.72], [-0.92, 11.41, 19.9], [-2.19, 6.98, 21.88], [0.37, 10.47, 21.88], [-2.29, 4.14, 21.88], [0.48, 7.92, 21.88], [-0.92, 11.41, 23.87], [1.47, 6.98, 24.05], [-3.29, 10.47, 24.05], [3.83, 7.92, 24.23], [0.37, 10.47, 26.21], [-2.19, 6.98, 26.21], [0.27, 7.63, 26.21], [-2.08, 4.43, 26.21], [3.81, 7.91, 28.2], [-3.39, 10.55, 28.5], [1.39, 6.98, 28.45], [-0.96, 11.4, 28.5], [-1.71, 6.84, 30.03], [-4.7, 3.48, 30.39], [-2.25, 4.13, 30.54], [0.71, 7.95, 30.79], [-0.88, 11.2, 32.4], [-6.35, 6.73, 32.57], [3.14, 6.22, 50.7], [-8.04, 7.58, 50.35], [-5.41, 11.18, 50.9], [0.53, 2.66, 50.96], [-6.32, 9.94, 48.98], [-0.16, 1.71, 48.72], [2.33, 5.11, 48.89], [-3.92, 13.2, 48.66], [3.01, 6.03, 46.73], [-8.15, 7.44, 46.7], [-5.66, 10.83, 46.81], [0.64, 2.82, 46.74], [-6.37, 9.87, 44.72], [-0.26, 1.58, 44.72], [2.3, 5.07, 44.72], [-3.93, 13.18, 44.72], [3.03, 6.05, 42.67], [-8.21, 7.37, 42.67], [-5.65, 10.85, 42.67], [0.59, 2.74, 42.67], [-6.37, 9.87, 40.62], [-0.26, 1.58, 40.62], [2.3, 5.07, 40.62], [-3.93, 13.18, 40.62], [3.0, 6.03, 38.59], [-8.17, 7.35, 38.61], [-5.63, 10.85, 38.58], [0.62, 2.77, 38.55], [-6.33, 9.89, 36.52], [-0.34, 1.43, 36.8], [2.27, 5.04, 36.54], [-3.88, 13.18, 36.53], [3.03, 6.04, 34.55], [-8.28, 7.54, 34.55], [-5.57, 10.94, 34.57], [-0.51, 1.27, 33.12], [-0.03, 8.55, 50.7], [-1.71, 2.93, 50.35], [0.93, 6.53, 50.9], [-2.64, 4.98, 50.96], [0.02, 5.28, 48.98], [-3.33, 4.04, 48.72], [-0.84, 7.44, 48.89], [2.42, 8.54, 48.66], [-0.16, 8.36, 46.73], [-1.82, 2.79, 46.7], [0.68, 6.18, 46.81], [-2.53, 5.14, 46.74], [-0.04, 5.22, 44.72], [-3.43, 3.9, 44.72], [-0.87, 7.4, 44.72], [2.41, 8.52, 44.72], [-0.14, 8.38, 42.67], [-1.87, 2.71, 42.67], [0.69, 6.2, 42.67], [-2.58, 5.07, 42.67], [-0.04, 5.22, 40.62], [-3.43, 3.9, 40.62], [-0.87, 7.4, 40.62], [2.41, 8.52, 40.62], [-0.16, 8.38, 38.59], [-1.86, 2.76, 38.64], [0.67, 6.2, 38.57], [-2.56, 5.1, 38.58], [-0.04, 5.3, 36.46], [-3.37, 3.99, 36.51], [-0.87, 7.46, 36.53], [2.39, 8.52, 36.64], [-0.2, 8.42, 34.49], [-1.75, 2.56, 34.76], [0.78, 6.44, 34.59], [-2.42, 4.93, 34.45], [-3.2, 10.87, 50.7], [-4.88, 5.25, 50.35], [-2.24, 8.85, 50.9], [-5.8, 7.31, 50.96], [-3.15, 7.61, 48.98], [-6.5, 6.36, 48.72], [-4.01, 9.76, 48.89], [-0.75, 10.87, 48.66], [-3.33, 10.69, 46.73], [-4.98, 5.11, 46.7], [-2.49, 8.51, 46.81], [-5.69, 7.47, 46.74], [-3.21, 7.54, 44.72], [-6.6, 6.23, 44.72], [-4.04, 9.72, 44.72], [-0.76, 10.85, 44.72], [-3.31, 10.7, 42.67], [-5.04, 5.04, 42.67], [-2.48, 8.52, 42.67], [-5.75, 7.4, 42.67], [-3.21, 7.54, 40.62], [-6.6, 6.23, 40.62], [-4.04, 9.72, 40.62], [-0.76, 10.85, 40.62], [-3.3, 10.7, 38.58], [-5.02, 5.03, 38.58], [-2.49, 8.52, 38.58], [-5.72, 7.41, 38.62], [-3.19, 7.54, 36.46], [-6.51, 6.22, 36.59], [-4.0, 9.73, 36.53], [-0.73, 10.85, 36.52], [-3.4, 10.61, 34.46], [-4.85, 5.18, 34.57], [-2.43, 8.58, 34.49], [-5.83, 7.53, 34.65]], "relaxed_positions_A": [[-5.23, 7.48, 7.49], [-3.03, 7.94, 6.64], [-6.41, 10.48, 9.42], [5.09, 7.0, 8.76], [-7.08, 7.72, 9.06], [-4.01, 11.46, 8.6], [-3.42, 7.92, 10.84], [-1.23, 3.53, 10.93], [-5.76, 6.95, 11.12], [1.23, 4.42, 11.28], [0.0, 0.0, 13.23], [-6.95, 10.47, 13.23], [-4.48, 11.12, 13.23], [-6.83, 7.92, 13.23], [1.27, 4.43, 15.21], [-5.85, 6.98, 15.39], [-1.1, 3.49, 15.39], [-3.48, 7.92, 15.57], [-6.95, 10.47, 17.55], [0.0, 0.0, 17.55], [-7.05, 7.63, 17.55], [-4.27, 11.41, 17.55], [-3.48, 7.92, 19.54], [-1.1, 3.49, 19.72], [1.47, 6.98, 19.72], [1.27, 4.43, 19.9], [0.0, 0.0, 21.88], [-6.95, 10.47, 21.88], [-4.48, 11.12, 21.88], [-6.83, 7.92, 21.88], [1.27, 4.43, 23.87], [-5.85, 6.98, 24.05], [-1.1, 3.49, 24.05], [-3.48, 7.92, 24.23], [-6.95, 10.47, 26.21], [0.0, 0.0, 26.21], [-7.05, 7.63, 26.21], [-4.27, 11.41, 26.21], [-3.48, 7.97, 28.2], [-1.07, 3.47, 28.37], [-5.82, 6.96, 28.35], [1.29, 4.43, 28.47], [-4.41, 13.88, 30.57], [2.5, 3.51, 30.52], [-4.53, 11.05, 30.75], [-6.87, 7.93, 30.45], [1.22, 4.67, 32.27], [-1.04, 3.62, 32.72], [2.08, 7.48, 7.49], [-0.83, 0.96, 6.64], [-4.22, 3.5, 9.42], [-2.22, 7.0, 8.76], [0.24, 7.72, 9.06], [-1.82, 4.48, 8.6], [-1.23, 0.94, 10.84], [-3.42, 10.51, 10.93], [1.55, 6.95, 11.12], [-0.97, 11.4, 11.28], [-2.19, 6.98, 13.23], [0.37, 10.47, 13.23], [-2.29, 4.14, 13.23], [0.48, 7.92, 13.23], [-6.04, 4.43, 15.21], [1.47, 6.98, 15.39], [-3.29, 10.47, 15.39], [3.83, 7.92, 15.57], [0.37, 10.47, 17.55], [-2.19, 6.98, 17.55], [0.27, 7.63, 17.55], [-2.08, 4.43, 17.55], [3.83, 7.92, 19.54], [-3.29, 10.47, 19.72], [-5.85, 6.98, 19.72], [-0.92, 11.41, 19.9], [-2.19, 6.98, 21.88], [0.37, 10.47, 21.88], [-2.29, 4.14, 21.88], [0.48, 7.92, 21.88], [-0.92, 11.41, 23.87], [1.47, 6.98, 24.05], [-3.29, 10.47, 24.05], [3.83, 7.92, 24.23], [0.37, 10.47, 26.21], [-2.19, 6.98, 26.21], [0.27, 7.63, 26.21], [-2.08, 4.43, 26.21], [3.82, 7.91, 28.22], [-3.4, 10.55, 28.49], [1.42, 6.99, 28.44], [-0.97, 11.41, 28.48], [-1.77, 6.84, 30.09], [-4.72, 3.47, 30.37], [-2.26, 4.13, 30.54], [0.69, 7.93, 30.76], [-0.87, 11.21, 32.39], [-6.27, 6.72, 32.53], [3.14, 6.22, 50.72], [-8.05, 7.58, 50.37], [-5.41, 11.18, 50.92], [0.53, 2.66, 50.98], [-6.32, 9.94, 49.0], [-0.16, 1.71, 48.74], [2.33, 5.11, 48.9], [-3.92, 13.2, 48.68], [3.0, 6.04, 46.75], [-8.16, 7.44, 46.71], [-5.66, 10.84, 46.83], [0.64, 2.82, 46.76], [-6.38, 9.87, 44.74], [-0.26, 1.58, 44.74], [2.3, 5.07, 44.74], [-3.93, 13.18, 44.74], [3.02, 6.05, 42.69], [-8.21, 7.37, 42.69], [-5.65, 10.85, 42.69], [0.59, 2.75, 42.69], [-6.38, 9.87, 40.64], [-0.26, 1.58, 40.64], [2.3, 5.07, 40.64], [-3.93, 13.18, 40.64], [3.01, 6.03, 38.6], [-8.18, 7.36, 38.63], [-5.63, 10.85, 38.59], [0.62, 2.78, 38.57], [-6.33, 9.89, 36.52], [-0.33, 1.44, 36.82], [2.26, 5.03, 36.54], [-3.9, 13.18, 36.54], [3.02, 6.04, 34.56], [-8.25, 7.52, 34.56], [-5.57, 10.96, 34.56], [-0.5, 1.25, 33.15], [-0.03, 8.55, 50.72], [-1.71, 2.93, 50.37], [0.93, 6.53, 50.92], [-2.64, 4.99, 50.98], [0.02, 5.29, 49.0], [-3.33, 4.04, 48.74], [-0.84, 7.44, 48.9], [2.41, 8.54, 48.68], [-0.17, 8.36, 46.75], [-1.82, 2.79, 46.71], [0.67, 6.18, 46.83], [-2.53, 5.14, 46.76], [-0.04, 5.22, 44.74], [-3.43, 3.9, 44.74], [-0.87, 7.4, 44.74], [2.4, 8.52, 44.74], [-0.14, 8.38, 42.69], [-1.87, 2.72, 42.69], [0.69, 6.2, 42.69], [-2.58, 5.07, 42.69], [-0.04, 5.22, 40.64], [-3.43, 3.9, 40.64], [-0.87, 7.4, 40.64], [2.4, 8.52, 40.64], [-0.16, 8.41, 38.61], [-1.87, 2.75, 38.66], [0.68, 6.22, 38.59], [-2.58, 5.08, 38.59], [-0.05, 5.31, 36.49], [-3.4, 3.98, 36.5], [-0.86, 7.46, 36.54], [2.4, 8.51, 36.64], [-0.2, 8.42, 34.49], [-1.74, 2.62, 34.79], [0.78, 6.44, 34.58], [-2.43, 4.94, 34.45], [-3.2, 10.88, 50.72], [-4.88, 5.26, 50.37], [-2.24, 8.85, 50.92], [-5.81, 7.31, 50.98], [-3.15, 7.61, 49.0], [-6.5, 6.36, 48.74], [-4.01, 9.77, 48.9], [-0.75, 10.87, 48.68], [-3.33, 10.69, 46.75], [-4.99, 5.11, 46.71], [-2.49, 8.51, 46.83], [-5.7, 7.47, 46.76], [-3.21, 7.55, 44.74], [-6.6, 6.23, 44.74], [-4.04, 9.72, 44.74], [-0.76, 10.85, 44.74], [-3.31, 10.7, 42.69], [-5.04, 5.04, 42.69], [-2.48, 8.52, 42.69], [-5.75, 7.4, 42.69], [-3.21, 7.55, 40.64], [-6.6, 6.23, 40.64], [-4.04, 9.72, 40.64], [-0.76, 10.85, 40.64], [-3.3, 10.7, 38.6], [-5.03, 5.04, 38.57], [-2.49, 8.52, 38.58], [-5.73, 7.41, 38.62], [-3.19, 7.54, 36.48], [-6.51, 6.2, 36.6], [-4.01, 9.73, 36.53], [-0.76, 10.83, 36.54], [-3.4, 10.6, 34.46], [-4.85, 5.16, 34.59], [-2.43, 8.58, 34.48], [-5.83, 7.5, 34.65]], "largest_force_eV_per_A": 0.049}, "notes_on_the_results": {"warnings": ["Cu₂HgSiTe₄'s bare levels, and so the dipole, are those of its partly filled plane, and may be far from a real surface's. So may the line-up, where the crystals hardly bond.", "The joined cell has rearranged, moving an atom of Cu in Cu₂HgSiTe₄ by 3.9 Å and an atom of Se in LaCuOSe by 2.3 Å, and another search could end elsewhere.", "Alone, the slab of Cu₂HgSiTe₄ has rearranged, moving an atom of Cu by 3.7 Å. Its bare levels are that slab's, and the work is measured against it."]}, "run_times": ["structure search with the learned potential PET-MAD and D3 (204 atoms): 393 s on 16 vCPUs (AMD EPYC).", "r²SCAN+rVV10 potentials and edges of a bulk crystal in our DFT code, 2 runs (8 atoms): 5 to 10 s each on 16 vCPUs (AMD EPYC).", "HSE06 band edges of a bulk crystal in our DFT code, 2 runs (8 atoms): 14 to 24 s each on 16 vCPUs (AMD EPYC, Intel Xeon).", "r²SCAN+rVV10 relaxation of a slab in our DFT code, 3 runs (96 to 204 atoms): 154 to 748 s each on 16 vCPUs (AMD EPYC, Intel Xeon).", "r²SCAN+rVV10 single point of a slab in our DFT code, 3 runs (96 to 204 atoms): 119 to 707 s each on 16 vCPUs (AMD EPYC)."]}